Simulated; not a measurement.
{"title": "Ordered monolayers of R–PO(OH)₂ (R = ethyl) on bare Co(0001)", "method": "Plane-wave PAW DFT in VASP 6.6.1, at 0 K with no vibrations. rev-vdW-DF2 relaxed the structures, and r²SCAN+rVV10, optB88-vdW and BEEF-vdW are single points on those. The three vdW-DFs use VASP's recommended PAW datasets at 500 eV, and r²SCAN+rVV10 harder ones at 600 eV. The single points have real-space projectors, a dipole correction and on a metal a finer mesh of k-points than the relaxations. Smearing is Gaussian, of 0.15 eV on a metal and otherwise 0.03, and energies are extrapolated to none. At each density, rigid molecules with extended chains were packed from random starts, the learned potential PET-MAD-S with D3 relaxed and varied the best of those, and DFT relaxed the lowest few. The free molecule is the lowest of up to four conformers, with its chain extended. A second search on the potential began from the lowest arrangements of the heads and their protons that it had found with ethyl tails. The face is a ferromagnet, with collinear spins.", "known_errors": "This kind of calculation missed our marks against measured monolayers, each of which was compared at its measured density, or else at the one with the lowest energy per molecule. For 33 layers the change of work function was off by 0.5 to 0.6 eV (69 to 87%, by the functional), mostly too negative, which is about as poor as guessing one value. Only 8 of those were measured from a clean face, and there rev-vdW-DF2 was off by 0.4 eV (56%). The tilts of 22 were off by 23° (109%), mostly too large. The thicknesses of 13 were off by 18%, and the densities of 18 by 19%, both mostly too small. The energies are unchecked. A second, harder search of 55 random layers found a packing over 0.1 eV lower for 3 of them, by up to 0.3 eV (16%). It moved their changes of work function, which depend strongly on the packing, by about 0.14 eV (12%) on average, and by up to 1.6 eV. Finer k-points moved 16 layers' energies by at most 0.02 eV (0.3% on average). The layer is a perfect crystal with at most three molecules in its cell, on a flat face. So small a cell can space the heads unevenly, which overstates a layer's crowding. A real layer has disordered chains, domains and pinholes, and may rebuild the face, as thiolates do on Cu, Ag and Au by binding adatoms. The search started from the stated form of the head, with acidic protons free to move, so another form may be lower. No barrier to forming the layer, or to its falling apart, was calculated. The energies leave out the entropy that a gas loses on binding, and any solvent, so they don't by themselves say which density forms. ", "face": {"name": "bare Co(0001)", "made": "The slab was cut from the bulk crystal, with 4 atomic layers. The lowest 2 are held at the bulk's places. It keeps the lattice constants of r²SCAN+rVV10, and was relaxed again in each layer's own cell."}, "molecule": {"formula": "C₂H₇O₃P", "smiles": "OP(=O)(O)CC", "R": "ethyl"}, "equation": "R–PO(OH)₂ → RPO₃H* + ½ H₂", "notation": "* marks what is on the face, and a negative energy is downhill from the clean face and the gas. A tilt is from the face's normal, and the thickness runs from the clean face's highest atom to each molecule's highest, both other than H, and is averaged over the cell's molecules. The change of work function is that of the vacuum level over the face, against that under the slab. The change of moment is the whole cell's spin less the clean slab's, and is uncertain by about 0.2 μB, a third of a thiolate's.", "layers": [{"molecules_per_nm²": 4.76, "area_per_molecule_Å²": 21.0, "molecules_in_the_cell": 1, "k_points": "8×10, and 6×7 in r²SCAN+rVV10", "energy_of_the_equation_per_molecule_eV": {"rev-vdW-DF2": -1.83, "r²SCAN+rVV10": -1.98, "optB88-vdW": -2.01, "BEEF-vdW": -1.25}, "energy_per_area_in_rev-vdW-DF2_eV_per_nm²": -8.7, "change_of_work_function_eV": {"rev-vdW-DF2": -1.68, "r²SCAN+rVV10": -1.72, "optB88-vdW": -1.65, "BEEF-vdW": -1.48}, "change_of_moment_per_molecule_μB": {"rev-vdW-DF2": 0.0, "r²SCAN+rVV10": 0.3, "optB88-vdW": 0.0, "BEEF-vdW": 0.0}, "work_function_of_the_clean_slab_eV": {"rev-vdW-DF2": 5.23, "r²SCAN+rVV10": 5.11, "optB88-vdW": 5.24, "BEEF-vdW": 5.14}, "thickness_Å": 5.5, "each_molecule's_bonds_to_the_face_Å": ["O–Co 2.04, O–Co 2.10, O–Co 2.29"], "packings_relaxed_with_the_potential": 230, "DFT's_other_packings_above_it_eV_per_molecule": [0.0, 0.06, 0.13]}, {"molecules_per_nm²": 3.81, "area_per_molecule_Å²": 26.3, "molecules_in_the_cell": 1, "k_points": "7×10, and 5×7 in r²SCAN+rVV10", "energy_of_the_equation_per_molecule_eV": {"rev-vdW-DF2": -1.78, "r²SCAN+rVV10": -1.97, "optB88-vdW": -1.94, "BEEF-vdW": -1.2}, "energy_per_area_in_rev-vdW-DF2_eV_per_nm²": -6.8, "change_of_work_function_eV": {"rev-vdW-DF2": -1.57, "r²SCAN+rVV10": -1.65, "optB88-vdW": -1.51, "BEEF-vdW": -1.41}, "change_of_moment_per_molecule_μB": {"rev-vdW-DF2": 0.0, "r²SCAN+rVV10": 0.4, "optB88-vdW": 0.0, "BEEF-vdW": 0.1}, "work_function_of_the_clean_slab_eV": {"rev-vdW-DF2": 5.23, "r²SCAN+rVV10": 5.12, "optB88-vdW": 5.23, "BEEF-vdW": 5.13}, "thickness_Å": 4.6, "each_molecule's_bonds_to_the_face_Å": ["O–Co 2.05, O–Co 2.10, O–Co 2.21"], "packings_relaxed_with_the_potential": 209, "DFT's_other_packings_above_it_eV_per_molecule": [0.01, 0.01]}, {"molecules_per_nm²": 3.17, "area_per_molecule_Å²": 31.5, "molecules_in_the_cell": 1, "k_points": "7×9, and 5×6 in r²SCAN+rVV10", "energy_of_the_equation_per_molecule_eV": {"rev-vdW-DF2": -1.74, "r²SCAN+rVV10": -1.84, "optB88-vdW": -1.92, "BEEF-vdW": -1.29}, "energy_per_area_in_rev-vdW-DF2_eV_per_nm²": -5.5, "change_of_work_function_eV": {"rev-vdW-DF2": -1.53, "r²SCAN+rVV10": -1.59, "optB88-vdW": -1.5, "BEEF-vdW": -1.36}, "change_of_moment_per_molecule_μB": {"rev-vdW-DF2": 0.0, "r²SCAN+rVV10": 0.5, "optB88-vdW": 0.0, "BEEF-vdW": 0.1}, "work_function_of_the_clean_slab_eV": {"rev-vdW-DF2": 5.23, "r²SCAN+rVV10": 5.1, "optB88-vdW": 5.24, "BEEF-vdW": 5.14}, "thickness_Å": 4.4, "each_molecule's_bonds_to_the_face_Å": ["O–Co 1.98, O–Co 2.05"], "packings_relaxed_with_the_potential": 226, "DFT's_other_packings_above_it_eV_per_molecule": [0.01, 0.02, 0.02]}], "between_the_densities": {"molecules_per_nm²_with_the_lowest_energy_per_molecule": {"rev-vdW-DF2": 4.76, "r²SCAN+rVV10": 4.76, "optB88-vdW": 4.76, "BEEF-vdW": 3.17}, "one_density_is_within_0.05_eV_of_the_lowest_in_every_method": true, "energy_of_each_added_molecule_eV": {"from 3.17 to 3.81 per nm²": {"rev-vdW-DF2": -2.0, "r²SCAN+rVV10": -2.6, "optB88-vdW": -2.1, "BEEF-vdW": -0.7}, "from 3.81 to 4.76 per nm²": {"rev-vdW-DF2": -2.1, "r²SCAN+rVV10": -2.0, "optB88-vdW": -2.3, "BEEF-vdW": -1.5}}, "note": "An added molecule's energy is a small difference between two layers, which magnifies their errors several times."}, "structure_of_one_layer": {"molecules_per_nm²": 4.76, "cell_Å": [[-4.927, 0.0, 0.0], [0.0, -4.267, 0.0], [0.0, 0.0, 30.0]], "atoms_Å": ["Co -3.69 -0.71 1.00 held", "Co -2.46 -1.42 3.00 held", "Co -3.68 -0.71 5.05", "Co -2.45 -1.46 7.05", "Co -1.23 -0.71 1.00 held", "Co 0.00 -1.42 3.00 held", "Co -1.25 -0.72 5.03", "Co -0.01 -1.40 6.96", "Co -2.46 -2.84 1.00 held", "Co -1.23 -3.56 3.00 held", "Co -2.47 -2.84 5.04", "Co -1.24 -3.55 6.93", "Co 0.00 -2.84 1.00 held", "Co -3.69 -3.56 3.00 held", "Co 0.00 -2.84 5.02", "Co -3.71 -3.56 6.97", "O 5.31 -8.51 8.71", "P 6.27 -9.09 9.77", "O 7.14 -7.97 10.45", "O 7.22 -10.13 9.13", "C 5.26 -9.78 11.09", "C 5.97 -9.97 12.44", "H 7.26 -11.37 9.86", "H 4.84 -10.72 10.71", "H 4.41 -9.08 11.19", "H 6.82 -10.67 12.36", "H 5.26 -10.39 13.17", "H 6.33 -9.01 12.83"]}, "run_times": ["rev-vdW-DF2 relaxation of a molecule in VASP, with the learned potential PET-MAD-S choosing the steps, 4 runs (13 atoms): 267 to 463 s each on 32 vCPUs (AMD EPYC, Intel Xeon).", "single points of a molecule in VASP, in rev-vdW-DF2, optB88-vdW, BEEF-vdW (13 atoms): 203 s on 32 vCPUs (Intel Xeon).", "single points of a molecule in VASP, in r²SCAN+rVV10 (13 atoms): 279 s on 32 vCPUs (AMD EPYC).", "rev-vdW-DF2 relaxation of a molecule in VASP, with the learned potential PET-MAD-S choosing the steps (2 atoms): 160 s on 8 vCPUs (AMD EPYC).", "single points of a molecule in VASP, in rev-vdW-DF2, optB88-vdW, BEEF-vdW (2 atoms): 206 s on 8 vCPUs (AMD EPYC).", "single points of a molecule in VASP, in r²SCAN+rVV10 (2 atoms): 183 s on 8 vCPUs (AMD EPYC).", "search over packings with the learned potential PET-MAD-S and D3, 15 runs (28 to 36 atoms): 163 to 579 s each on 16 vCPUs (AMD EPYC, Intel Xeon).", "rev-vdW-DF2 relaxation in VASP, with the learned potential PET-MAD-S choosing the steps, 19 runs (16 to 36 atoms): 936 to 9,893 s each on 16 vCPUs (AMD EPYC, Intel Xeon).", "single points in VASP, in rev-vdW-DF2, optB88-vdW, BEEF-vdW, with spin, 10 runs (16 to 36 atoms): 1,164 to 3,683 s each on 32 vCPUs (AMD EPYC, Intel Xeon).", "single points in VASP, in r²SCAN+rVV10, with spin, 6 runs (16 to 36 atoms): 2,932 to 4,709 s each on 32 vCPUs (AMD EPYC, Intel Xeon)."]}